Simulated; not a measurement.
{"formula": "V12Pt3Ga", "space_group": "Pmmm", "property": "plasma frequency and Fermi velocity", "method": {"name": "r²SCAN", "program": "The DFT code and BoltzTraP2 26.3.1", "known_error": "In our tests on 28 metals, its plasma frequencies missed the measured ones by 13% in the median and were mostly too high, most of all in the magnets Fe and FeSn, at 1.7 and 2.6 times the measured."}, "notes": ["BoltzTraP2 interpolated the bands from 3726 irreducible k-points. The sums over the Fermi surface are at 300 K, without spin–orbit coupling, averaged over magnetic domains. The plasma frequency is Drude's, unscreened. All electrons are taken to have one mean free path λ, which isn't calculated. Correlations that make electrons heavier are left out.", "These are the figures of the magnetic order that is given, and can change much with that order."], "caution": "The crystal's structure or ground state is in some doubt; see the notes after the results.", "values": {"plasma_frequency_eV": 1.77, "rms_fermi_velocity_1e5_m_per_s": 1.31, "resistivity_times_mean_free_path_1e-16_ohm_m2": 23.1, "lowest_plasma_frequency_eV": 1.54, "highest_plasma_frequency_eV": 1.95, "resistivity_times_mean_free_path_along_best_axis_1e-16_ohm_m2": 19.2, "resistivity_times_mean_free_path_along_worst_axis_1e-16_ohm_m2": 30.3}, "structure": {"cell": {"a": 4.78, "b": 4.788, "c": 9.581}, "sites": [["V", "2i", 0.2506, 0, 0], ["V", "2j", 0.25, 0, 0.5], ["V", "2r", 0, 0.5, 0.122], ["V", "2r", 0, 0.5, 0.371], ["V", "4v", 0.5, 0.2493, 0.2519], ["Pt", "1f", 0.5, 0.5, 0], ["Pt", "2q", 0, 0, 0.2484], ["Ga", "1h", 0.5, 0.5, 0.5]], "relaxed_in": "r²SCAN", "starting_structure": "a guess, made by putting other elements into another crystal's structure, and relaxing or resizing it with learned potentials"}, "ground_state": {"method": "r²SCAN", "program": "dft", "energy_above_hull_meV_per_atom": 0, "magnetic_order": "antiferromagnetic"}, "notes_on_the_results": {"notes": ["The plasma frequency is 1.95 eV along a, 1.79 along b and 1.54 along c, with a root mean square of 1.77. On their own k-mesh, these sums have 0.95 states per eV and atom at the Fermi level.", "The resistivity times λ is 19.2 × 10⁻¹⁶ Ω m² along a, 22.3 along b and 30.3 along c, with a harmonic mean of 23.1.", "The remaining notes are on the crystal's structure and ground state.", "DFT often gives a metal weak moments that the real one lacks, so this one's may not be real.", "In its magnetic order, a distortion shifts atoms by up to 0.01 Å, which is averaged out in the structure that is given."]}, "run_times": {"this_property": ["r²SCAN single point with band energies, 16 runs (16 atoms, 432 k-points, spin-polarised): from 2.0 min (bands at 162 k-points) to 4.7 min (bands at 466 k-points) on 16 vCPUs, summing to 56 min.", "BoltzTraP2, band interpolation and Boltzmann transport, 3 runs (16 atoms): from 8 s (22 bands, 162 irreducible k-points) to 15 s (24 bands, 1,275 irreducible k-points) on 4 vCPUs, summing to 32 s.", "BoltzTraP2, band interpolation and Boltzmann transport (16 atoms, 24 bands, 3,726 irreducible k-points): 43 s on 32 vCPUs (AMD EPYC).", "Together these used 15 vCPU-hours."]}}